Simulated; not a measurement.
{"formula": "Th2CmO6", "space_group": "P-3m1", "property": "orbital make-up of the electronic states", "method": {"name": "r²SCAN, with Löwdin's projections of the states", "program": "our DFT code", "known_error": "In our tests on 61 crystals, our DFT code and VASP agreed within 0.05 eV on a centre and 1 point on a share nine times in ten, but another choice of orbitals often changes a share by 10 to 60% of itself, and typically moves a centre by 0.1 eV, or by 0.3 for an early metal's d and 0.7 for a metal's p."}, "notes": ["Our DFT code projects the states on free atoms' orbitals, made orthogonal by Löwdin's method, and our own script averages over energy, so counts and shares are approximate.", "A shell's centre is the mean energy of the middle 80% of its filled states, over all its element's atoms, and its marks are the means around their 10% and 90% points. Its count includes its share of the bonds, so a formally empty shell has one too.", "What a shell has below the lowest energy that is counted, as in the 2s bands of N, O and F, is left out, so its count can be short.", "Energies are from the Fermi level, and states are counted down to −12 eV. A shell may have gaps between its marks, so its centre is a mean and needn't be a level. Weight in a distant band can pull a mark far out, and the centre too.", "In reality the 5f states of Cm are much changed by spin–orbit coupling and by correlation, which are left out, so their figures are only a rough guide.", "Densities of states are of both spins, and are converged to about 5%, except beside narrow peaks and in dips. Those at the Fermi level are averaged over about 0.1 eV, so beside a steep edge they take in its tail.", "The rest of the states lies in shells that aren't named, such as most elements' outer s, or in no orbital, as between the atoms. Most metals' empty p shells aren't projected on, so their neighbours' counts and shares take in part of that weight.", "The d shells of Th and Cm are wide enough to take in part of the neighbours' states, so their weight in the filled states and at the Fermi level can be too high.", "The f shell of Th is empty in the free atom, so its count is mixed in from other states, and its weight in the filled states and at the Fermi level depends much on the projection.", "These states are calculated without spin–orbit coupling, which would split Th 5f and Th 6d.", "The remaining notes are on the crystal's structure and ground state.", "Nearly all the compounds of Cm from which the hull is built are copies of like elements' compounds, so a missing competing phase is likelier than usual.", "A partly filled 5f shell has several states in r²SCAN, and a calculation can end in one that is up to 0.1 eV per atom above the lowest, with another gap and another ranking of the magnetic orders.", "The ground state's moments on curium are the spins alone, without the orbital moments that spin–orbit coupling brings. The real moments on curium, and their order, may be quite different, or they may vanish.", "r²SCAN can choose the wrong magnetic order in a metal."], "caution": "The crystal's structure or ground state is in some doubt; see the notes after the results.", "values": {"filled_shells": {"Th 6d": {"electrons_per_atom": 1.3, "centre_eV": -3.2, "lower_mark_eV": -4.1, "upper_mark_eV": -1.7}, "Th 5f": {"electrons_per_atom": 0.6, "centre_eV": -1.88, "lower_mark_eV": -3.3, "upper_mark_eV": -0.9}, "Cm 6d": {"electrons_per_atom": 1.2, "centre_eV": -3.11, "lower_mark_eV": -4.1, "upper_mark_eV": -1.5}, "Cm 5f": {"electrons_per_atom": 6.8, "centre_eV": -1.83, "lower_mark_eV": -2.9, "upper_mark_eV": -0.7}, "O 2p": {"electrons_per_atom": 4.7, "centre_eV": -2.29, "lower_mark_eV": -3.8, "upper_mark_eV": -0.9}}, "states_at_the_fermi_level_per_eV_per_atom": 0.19, "mean_states_per_eV_per_atom_in_ranges_from_the_fermi_level": {"−1.5 to 0 eV": 0.83, "−0.3 to 0 eV": 0.28, "0 to 0.3 eV": 0.15, "0 to 1.5 eV": 0.074}, "shares_at_the_fermi_level_percent": {"O 2p": 55, "Cm 5f": 38, "Th 5f": 2, "Cm 6d": 2, "Th 6d": 1, "the rest": 3}, "states_at_the_fermi_level_per_eV_per_atom_of_its_element": {"Th 6d": 0.01, "Th 5f": 0.014, "Cm 6d": 0.027, "Cm 5f": 0.65, "O 2p": 0.16}}, "structure": {"cell": {"a": 3.922, "c": 9.597}, "sites": [["Th", "2d", "1/3", "2/3", 0.3296], ["Cm", "1a", 0, 0, 0], ["O", "2c", 0, 0, 0.2448], ["O", "2d", "1/3", "2/3", 0.0769], ["O", "2d", "1/3", "2/3", 0.5847]], "relaxed_in": "r²SCAN", "starting_structure": "a guess, made by putting other elements into another crystal's structure, with its cell estimated from like compounds, by learned potentials and a fit to DFT's volumes"}, "ground_state": {"method": "r²SCAN", "program": "our DFT code", "energy_above_hull_meV_per_atom": 16, "magnetic_order": "ferromagnetic", "kind_of_order_is_decided_in_this_method": false}, "notes_on_the_results": {"notes": ["Within 1.5 eV of the Fermi level the density of states, per eV and atom and averaged over about 0.1 eV, is highest (1.58) at the lower end of that range. Within 1.5 eV of the Fermi level it is lowest (0.000) at the upper end of that range.", "The remaining notes are on the crystal's structure and ground state.", "The magnetic order is undecided, since the lowest states are too close to rank with confidence.", "r²SCAN puts the filled 5f levels of curium too high and the empty ones too low, which can close a gap, and then makes its magnetic order unreliable. Such salts are usually insulators, so the real crystal may well have a gap."]}, "run_times": {"this_property": ["Our DFT code, r²SCAN single point with density of states (9 atoms, 484 k-points, 2,527-point k-mesh for the density of states, spin-polarised): 40 s on 16 vCPUs (Intel Xeon)."]}}